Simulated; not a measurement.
{"series": "Pairs of F on a site of C with a defect on a site of C in 4H-SiC, at the charge -1", "what_changes": "the partner", "about": "These values are gathered from the members' own records, and the series may have further members that aren't given here. A pair of members is compared in the methods that have both. The methods disagree on it if two put it in opposite orders, each by more than any stated margin, and it's otherwise too close to tell if one is within that margin. Signs are counted likewise. A percentage is null where the mean size is within the margin. Agreement between methods doesn't show that they're right.", "quantities": [{"quantity": "the relaxation volume with the Fermi level tied to the valence band's edge, in Å³", "methods_and_checks": ["Plane-wave PAW DFT, from supercells' stresses, with each method on its own lattice. Against measurements, and as a share of their mean size, HSE06 missed the volumes of 12 dopants in Si, Ge, GaAs and diamond by 20% on average, the pressure shifts of 16 levels in Si, Ge, GaAs and InP by 19%, and the traceless dipoles of 6 defects in Si and diamond by 26%, with every clear sign right. Most of those levels' shifts are largely the band's own. No other host was checked, and so no oxide or nitride."], "members": [{"member": "N on a site of C", "HSE06": 6.0, "DD-r²SCAN": 6.1, "r²SCAN": 6.3}, {"member": "a vacancy of C", "HSE06": 3.6, "DD-r²SCAN": 4.1, "r²SCAN": 4.3}], "agreement": {"margin": 0.7, "all methods": {"on_each_member's_sign": {"agree": 2, "disagree": 0}, "on_each_pair's_order": {"agree": 1, "disagree": 0}}, "DD-r²SCAN against HSE06": {"on_each_member's_sign": {"agree": 2, "disagree": 0}, "on_each_pair's_order": {"agree": 1, "disagree": 0}, "mean_difference": 0.3, "mean_absolute_difference_as_percent_of_the_mean_size": 6.2, "mean_absolute_difference_in_changes_between_members_as_percent_of_their_mean_size": 16.7}, "r²SCAN against HSE06": {"on_each_member's_sign": {"agree": 2, "disagree": 0}, "on_each_pair's_order": {"agree": 1, "disagree": 0}, "mean_difference": 0.5, "mean_absolute_difference_as_percent_of_the_mean_size": 10.4, "mean_absolute_difference_in_changes_between_members_as_percent_of_their_mean_size": 16.7}}}]}